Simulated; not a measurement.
{"series": "Ordered monolayers: R = 1H,1H,2H,2H-perfluorohexyl; R–SH → RS* + ½ H₂", "what_changes": "the face", "about": "These values are gathered from the members' own records, and the series may have further members that aren't given here. A pair of members is compared in the methods that have both. The methods disagree on it if two put it in opposite orders, each by more than any stated margin, and it's otherwise too close to tell if one is within that margin. Signs are counted likewise. A percentage is null where the mean size is within the margin. Agreement between methods doesn't show that they're right.", "quantities": [{"quantity": "the energy of the equation, per molecule, in eV", "methods_and_checks": ["Plane-wave PAW DFT in VASP 6.6.1, at 0 K with no vibrations. rev-vdW-DF2 relaxed the structures, and r²SCAN+rVV10, optB88-vdW and BEEF-vdW are single points on those. Each member's value is that of its density nearest to close packing, of up to three, leaving out any so crowded that a sparser layer is over 0.1 eV lower per molecule and lower even per area, and if possible any with an unbound molecule. Its note gives that density, which also moves its values. These calculations missed our marks against measured monolayers, as their changes of work function are off by 69 to 87%, mostly too negative, and their energies are unchecked. A second, harder search of 55 random layers found a packing over 0.1 eV lower for 3 of them, by up to 0.3 eV (16%). It moved their changes of work function, which depend strongly on the packing, by about 0.14 eV (12%) on average, and by up to 1.6 eV."], "members": [{"member": "bare Ag(111)", "note": "At 3.47 molecules per nm².", "rev-vdW-DF2": -1.12, "r²SCAN+rVV10": -1.38, "optB88-vdW": -1.42, "BEEF-vdW": -0.88}, {"member": "bare Al(111)", "note": "At 3.63 molecules per nm². This slab is thin: in single points with six more planes, three layers bound 0.05 to 0.14 eV (3 to 4%) more weakly, and their changes of work function were up to 0.1 eV (8%) more negative.", "rev-vdW-DF2": -1.65, "r²SCAN+rVV10": -1.75, "optB88-vdW": -1.97, "BEEF-vdW": -1.55}, {"member": "bare Au(111)", "note": "At 3.43 molecules per nm².", "rev-vdW-DF2": -1.02, "r²SCAN+rVV10": -1.2, "optB88-vdW": -1.25, "BEEF-vdW": -0.62}, {"member": "bare Co(0001)", "note": "At 3.17 molecules per nm².", "rev-vdW-DF2": -2.09, "r²SCAN+rVV10": -2.16, "optB88-vdW": -2.28, "BEEF-vdW": -1.63}, {"member": "bare Cu(100)", "note": "At 3.16 molecules per nm².", "rev-vdW-DF2": -1.84, "r²SCAN+rVV10": -2.25, "optB88-vdW": -2.04, "BEEF-vdW": -1.51}, {"member": "bare Cu(111)", "note": "At 3.04 molecules per nm².", "rev-vdW-DF2": -1.57, "r²SCAN+rVV10": -1.9, "optB88-vdW": -1.83, "BEEF-vdW": -1.28}, {"member": "bare Ir(111)", "note": "At 3.14 molecules per nm². ", "rev-vdW-DF2": -2.17, "r²SCAN+rVV10": -2.44, "optB88-vdW": -2.35, "BEEF-vdW": -1.8}, {"member": "bare Mo(110)", "note": "At 3.58 molecules per nm².", "rev-vdW-DF2": -2.83, "r²SCAN+rVV10": -3.1, "optB88-vdW": -3.02, "BEEF-vdW": -2.62}, {"member": "bare Ni(111)", "note": "At 3.21 molecules per nm².", "rev-vdW-DF2": -2.19, "r²SCAN+rVV10": -2.4, "optB88-vdW": -2.43, "BEEF-vdW": -1.79}, {"member": "bare NiAl(110)", "note": "At 3.46 molecules per nm².", "rev-vdW-DF2": -1.58, "r²SCAN+rVV10": -1.79, "optB88-vdW": -1.79, "BEEF-vdW": -1.31}, {"member": "bare Pt(111)", "note": "At 3.00 molecules per nm².", "rev-vdW-DF2": -2.02, "r²SCAN+rVV10": -2.35, "optB88-vdW": -2.22, "BEEF-vdW": -1.54}, {"member": "bare Rh(111)", "note": "At 3.22 molecules per nm².", "rev-vdW-DF2": -2.41, "r²SCAN+rVV10": -2.71, "optB88-vdW": -2.63, "BEEF-vdW": -2.03}, {"member": "bare Ru(0001)", "note": "At 3.17 molecules per nm².", "rev-vdW-DF2": -2.61, "r²SCAN+rVV10": -2.9, "optB88-vdW": -2.77, "BEEF-vdW": -2.24}, {"member": "bare RuAl(110)", "note": "At 3.19 molecules per nm².", "rev-vdW-DF2": -2.65, "r²SCAN+rVV10": -2.86, "optB88-vdW": -2.83, "BEEF-vdW": -2.34}, {"member": "bare Ta(110)", "note": "At 3.26 molecules per nm².", "rev-vdW-DF2": -3.36, "r²SCAN+rVV10": -3.81, "optB88-vdW": -3.53, "BEEF-vdW": -3.16}, {"member": "bare TiN(100)", "note": "At 3.20 molecules per nm².", "rev-vdW-DF2": -1.59, "r²SCAN+rVV10": -1.86, "optB88-vdW": -1.96, "BEEF-vdW": -1.4}, {"member": "bare W(110)", "note": "At 3.54 molecules per nm².", "rev-vdW-DF2": -2.74, "r²SCAN+rVV10": -3.05, "optB88-vdW": -2.91, "BEEF-vdW": -2.48}], "agreement": {"margin": 0.1, "all methods": {"on_each_member's_sign": {"agree": 17, "disagree": 0}, "on_each_pair's_order": {"agree": 114, "disagree": 2, "too_close_to_tell": 20}}, "r²SCAN+rVV10 against rev-vdW-DF2": {"on_each_member's_sign": {"agree": 17, "disagree": 0}, "on_each_pair's_order": {"agree": 118, "disagree": 0, "too_close_to_tell": 18}, "mean_difference": -0.263, "mean_absolute_difference_as_percent_of_the_mean_size": 12.6, "mean_absolute_difference_in_changes_between_members_as_percent_of_their_mean_size": 14.8}, "optB88-vdW against rev-vdW-DF2": {"on_each_member's_sign": {"agree": 17, "disagree": 0}, "on_each_pair's_order": {"agree": 120, "disagree": 0, "too_close_to_tell": 16}, "mean_difference": -0.223, "mean_absolute_difference_as_percent_of_the_mean_size": 10.7, "mean_absolute_difference_in_changes_between_members_as_percent_of_their_mean_size": 8.6}, "BEEF-vdW against rev-vdW-DF2": {"on_each_member's_sign": {"agree": 17, "disagree": 0}, "on_each_pair's_order": {"agree": 118, "disagree": 0, "too_close_to_tell": 18}, "mean_difference": 0.309, "mean_absolute_difference_as_percent_of_the_mean_size": 14.8, "mean_absolute_difference_in_changes_between_members_as_percent_of_their_mean_size": 16.3}}}, {"quantity": "the change of work function, in eV", "methods_and_checks": ["Plane-wave PAW DFT in VASP 6.6.1, at 0 K with no vibrations. rev-vdW-DF2 relaxed the structures, and r²SCAN+rVV10, optB88-vdW and BEEF-vdW are single points on those. Each member's value is that of its density nearest to close packing, of up to three, leaving out any so crowded that a sparser layer is over 0.1 eV lower per molecule and lower even per area, and if possible any with an unbound molecule. Its note gives that density, which also moves its values. These calculations missed our marks against measured monolayers, as their changes of work function are off by 69 to 87%, mostly too negative, and their energies are unchecked. A second, harder search of 55 random layers found a packing over 0.1 eV lower for 3 of them, by up to 0.3 eV (16%). It moved their changes of work function, which depend strongly on the packing, by about 0.14 eV (12%) on average, and by up to 1.6 eV."], "members": [{"member": "bare Ag(111)", "note": "At 3.47 molecules per nm².", "rev-vdW-DF2": 0.96, "r²SCAN+rVV10": 1.05, "optB88-vdW": 0.97, "BEEF-vdW": 1.18}, {"member": "bare Al(111)", "note": "At 3.63 molecules per nm². This slab is thin: in single points with six more planes, three layers bound 0.05 to 0.14 eV (3 to 4%) more weakly, and their changes of work function were up to 0.1 eV (8%) more negative.", "rev-vdW-DF2": 0.81, "r²SCAN+rVV10": 0.76, "optB88-vdW": 0.87, "BEEF-vdW": 0.9}, {"member": "bare Au(111)", "note": "At 3.43 molecules per nm².", "rev-vdW-DF2": 0.2, "r²SCAN+rVV10": 0.3, "optB88-vdW": 0.25, "BEEF-vdW": 0.42}, {"member": "bare Co(0001)", "note": "At 3.17 molecules per nm².", "rev-vdW-DF2": -0.71, "r²SCAN+rVV10": -0.78, "optB88-vdW": -0.66, "BEEF-vdW": -0.52}, {"member": "bare Cu(100)", "note": "At 3.16 molecules per nm².", "rev-vdW-DF2": 0.11, "r²SCAN+rVV10": 0.07, "optB88-vdW": 0.11, "BEEF-vdW": 0.27}, {"member": "bare Cu(111)", "note": "At 3.04 molecules per nm².", "rev-vdW-DF2": 0.0, "r²SCAN+rVV10": -0.02, "optB88-vdW": 0.03, "BEEF-vdW": 0.14}, {"member": "bare Ir(111)", "note": "At 3.14 molecules per nm². ", "rev-vdW-DF2": -0.54, "r²SCAN+rVV10": -0.52, "optB88-vdW": -0.5, "BEEF-vdW": -0.39}, {"member": "bare Mo(110)", "note": "At 3.58 molecules per nm².", "rev-vdW-DF2": 0.09, "r²SCAN+rVV10": 0.02, "optB88-vdW": 0.13, "BEEF-vdW": 0.25}, {"member": "bare Ni(111)", "note": "At 3.21 molecules per nm².", "rev-vdW-DF2": -0.09, "r²SCAN+rVV10": 0.0, "optB88-vdW": -0.05, "BEEF-vdW": 0.08}, {"member": "bare NiAl(110)", "note": "At 3.46 molecules per nm².", "rev-vdW-DF2": 0.08, "r²SCAN+rVV10": -0.04, "optB88-vdW": 0.1, "BEEF-vdW": 0.18}, {"member": "bare Pt(111)", "note": "At 3.00 molecules per nm².", "rev-vdW-DF2": -0.92, "r²SCAN+rVV10": -0.89, "optB88-vdW": -0.89, "BEEF-vdW": -0.77}, {"member": "bare Rh(111)", "note": "At 3.22 molecules per nm².", "rev-vdW-DF2": -0.15, "r²SCAN+rVV10": -0.09, "optB88-vdW": -0.1, "BEEF-vdW": 0.03}, {"member": "bare Ru(0001)", "note": "At 3.17 molecules per nm².", "rev-vdW-DF2": -0.16, "r²SCAN+rVV10": -0.14, "optB88-vdW": -0.11, "BEEF-vdW": 0.03}, {"member": "bare RuAl(110)", "note": "At 3.19 molecules per nm².", "rev-vdW-DF2": 0.25, "r²SCAN+rVV10": 0.24, "optB88-vdW": 0.28, "BEEF-vdW": 0.36}, {"member": "bare Ta(110)", "note": "At 3.26 molecules per nm².", "rev-vdW-DF2": -0.08, "r²SCAN+rVV10": -0.2, "optB88-vdW": -0.04, "BEEF-vdW": 0.01}, {"member": "bare TiN(100)", "note": "At 3.20 molecules per nm².", "rev-vdW-DF2": 1.98, "r²SCAN+rVV10": 2.18, "optB88-vdW": 2.03, "BEEF-vdW": 2.11}, {"member": "bare W(110)", "note": "At 3.54 molecules per nm².", "rev-vdW-DF2": -0.28, "r²SCAN+rVV10": -0.39, "optB88-vdW": -0.22, "BEEF-vdW": -0.16}], "agreement": {"margin": 0.3, "all methods": {"on_each_member's_sign": {"agree": 6, "disagree": 0, "too_close_to_tell": 11}, "on_each_pair's_order": {"agree": 87, "disagree": 0, "too_close_to_tell": 49}}, "r²SCAN+rVV10 against rev-vdW-DF2": {"on_each_member's_sign": {"agree": 6, "disagree": 0, "too_close_to_tell": 11}, "on_each_pair's_order": {"agree": 87, "disagree": 0, "too_close_to_tell": 49}, "mean_difference": 0.0, "mean_absolute_difference_as_percent_of_the_mean_size": 16.5, "mean_absolute_difference_in_changes_between_members_as_percent_of_their_mean_size": 14.5}, "optB88-vdW against rev-vdW-DF2": {"on_each_member's_sign": {"agree": 6, "disagree": 0, "too_close_to_tell": 11}, "on_each_pair's_order": {"agree": 88, "disagree": 0, "too_close_to_tell": 48}, "mean_difference": 0.0382, "mean_absolute_difference_as_percent_of_the_mean_size": 8.8, "mean_absolute_difference_in_changes_between_members_as_percent_of_their_mean_size": 2.6}, "BEEF-vdW against rev-vdW-DF2": {"on_each_member's_sign": {"agree": 6, "disagree": 0, "too_close_to_tell": 11}, "on_each_pair's_order": {"agree": 87, "disagree": 0, "too_close_to_tell": 49}, "mean_difference": 0.151, "mean_absolute_difference_as_percent_of_the_mean_size": 34.7, "mean_absolute_difference_in_changes_between_members_as_percent_of_their_mean_size": 6.8}}}]}